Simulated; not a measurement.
{"property": "how strain changes a point defect's energies", "host": "rock-salt MgO", "formula": "MgO", "defect": "Sc on a site of Mg paired with an interstitial H", "symbol": "Sc_Mg–H_i", "method": "Plane-wave PAW DFT, in a supercell of 160 sites with one k-point away from Γ, Gaussian smearing of 0.01 eV and no symmetry, at 0 K and without vibrations, dispersion or spin–orbit coupling. Each charge starts from its own lowest site, structure and spin, which a search of many sites, rebonded shapes and random moves had found in r²SCAN and HSE06, without strain and with an older build. HSE06 relaxed the atoms to 0.005 eV/Å without strain, and to 0.01 at each strain of the series. DD-r²SCAN and r²SCAN each moved the atoms again, without strain. Each method has its own lattice and elastic constants, and its cutoff's middle is 510 eV in HSE06, 570 eV in DD-r²SCAN and 570 eV in r²SCAN. DD-r²SCAN is a dielectric-dependent global hybrid on r²SCAN, whose 33.3% of exact exchange is the inverse of r²SCAN's optical permittivity. G₀W₀ gives only the slope of the host's gap, on r²SCAN's orbitals and lattice and among 6×6×6 k-points. Each relaxed cell was searched for lower electronic states. A strained one starts from the unstrained structure and magnetic order, so another form may come lower under strain. Dipoles come from the stress less the perfect supercell's, averaged over the defect's own symmetry. Charged formation energies have Kumagai and Oba's correction, with r²SCAN's static permittivity and its slope in the strain. Their dipoles take the band edge's own slope, in place of the program's estimated offset.", "known_error": "Against measurements, and as a share of their mean size, HSE06 missed the volumes of 12 dopants in Si, Ge, GaAs and diamond by 20% on average, the pressure shifts of 16 levels in Si, Ge, GaAs and InP by 19%, and the traceless dipoles of 6 defects in Si and diamond by 26%, with every clear sign right. Most of those levels' shifts are largely the band's own. No other host was checked, and so no oxide or nitride.", "definitions": "Strain and stress are positive in tension. The conventional cell's a lies along x and its b in the plane of x and y, and tensors are listed as xx, yy, zz, yz, xz and xy. The elastic dipole is minus the formation energy's slope in the strain, with the atoms' chemical potentials fixed. The relaxation volume is that energy's slope in the pressure, where 1 Å³ is 6.24 meV/GPa. It's the crystal's change of volume at a fixed number of sites. An atom's listed neighbours are only its nearest, and may leave out bonds that are over about a tenth longer. A charged defect's values depend on where its electrons go, and have the Fermi level tied to the valence band's top unless they name the conduction band. Where a strain splits either edge, dipoles and slopes take its mean, while the series takes the highest valence state and the lowest conduction one. Under biaxial strain the crystal is a film on the named plane with a free face, and under uniaxial stress a bar along the named direction with free sides, both by linear elasticity. Slopes are for the printed orientation under each equivalent plane or direction. The series takes at each sign the one that lowers the energy most, as if the defect could turn. Each charge is oriented and turned by itself, so the difference of two charges' printed slopes needn't be a level's.", "notes": ["At the charge +2: In the search this pair lay above its separated parts at every Fermi level, so it isn't bound, and would last only while they can't move."], "host_crystal": {"space_group": "Fm-3m", "a_b_c_Å": {"HSE06": [4.202, 4.202, 4.202], "DD-r²SCAN": [4.166, 4.166, 4.166], "r²SCAN": [4.204, 4.204, 4.204]}, "volume_per_atom_Å3": {"HSE06": 9.27, "DD-r²SCAN": 9.04, "r²SCAN": 9.29}, "bulk_modulus_GPa": {"HSE06": 167, "DD-r²SCAN": 181, "r²SCAN": 167}, "elastic_constants_in_HSE06_GPa": {"C11": 306, "C12": 97, "C44": 155}, "band_gap_eV": {"HSE06": 6.55, "DD-r²SCAN": 8.94, "r²SCAN": 5.69}, "gap_under_pressure_meV_per_GPa": {"HSE06": 64.5, "DD-r²SCAN": 64.7, "r²SCAN": 61.2, "G₀W₀": 73.0}, "dipole_to_add_per_unit_charge_for_the_conduction_band_in_HSE06_eV": [10.8, 10.8, 10.8, 0.0, 0.0, 0.0]}, "states": [{"charge": 2, "net_spin_μB": 0, "structure_in_HSE06": {"point_group_within_0.1_Å": "3m", "in_words": "One H lies between the sites, with 1 O at 0.96 Å. One Sc has 6 O at 2.09 to 2.10 Å, and lies on a site of Mg, which in the perfect crystal has 6 neighbours at a mean 2.10 Å.", "nearest_atoms_Å": ["Sc 0.77 -0.77 0.77", "H -0.77 0.77 -0.77", "O -1.33 1.33 -1.32", "O 0.76 -0.76 2.86", "O 0.76 -2.85 0.77", "O 2.85 -0.76 0.76", "O -1.33 -0.72 0.73", "O 0.72 1.33 0.73", "O 0.72 -0.72 -1.32"]}, "Bader_charges_and_volumes_in_HSE06": "H +0.50 e and 1.5 Å³; Sc +2.10 e and 7.8 Å³; the perfect host's Mg +1.74 e and 4.5 Å³; the perfect host's O -1.74 e and 14.1 Å³", "elastic_dipole_eV": {"HSE06": [11.3, 11.3, 11.3, 1.8, -1.8, 1.8], "DD-r²SCAN": [12.1, 12.1, 12.1, 1.8, -1.8, 1.8], "r²SCAN": [11.7, 11.7, 11.7, 1.8, -1.8, 1.8]}, "relaxation_volume_Å3": {"HSE06": 10.9, "DD-r²SCAN": 10.8, "r²SCAN": 11.2}, "relaxation_volume_with_the_Fermi_level_at_the_conduction_band_Å3": {"HSE06": 31.6, "DD-r²SCAN": 31.5, "r²SCAN": 30.8}, "slopes_of_the_formation_energy": {"meV_per_%_of_biaxial_strain": {"(0 0 1), (0 1 0), (1 0 0)": {"HSE06": -155, "DD-r²SCAN": -170, "r²SCAN": -162}}, "meV_per_%_of_strain_under_uniaxial_stress": {"[1 1 0], [1 0 -1], [0 1 1]": {"HSE06": -93, "DD-r²SCAN": -99, "r²SCAN": -96}, "[1 -1 0], [1 0 1], [0 1 -1]": {"HSE06": -55, "DD-r²SCAN": -60, "r²SCAN": -58}}}}, {"charge": 0, "net_spin_μB": 0, "structure_in_HSE06": {"point_group_within_0.1_Å": "3m", "in_words": "One Sc has 1 H at 1.72 Å, 6 O at 2.16 to 2.18 Å and 12 Mg at 2.90 to 3.09 Å, and lies on a site of Mg, which in the perfect crystal has 6 neighbours at a mean 2.10 Å. One H lies between the sites, with 1 Sc at 1.72 Å, 3 Mg at 1.82 Å and 4 O at 2.02 to 2.06 Å.", "nearest_atoms_Å": ["Sc -0.50 0.50 0.50", "H 0.50 -0.50 -0.50", "Mg 1.55 -1.55 0.55", "Mg -0.54 -1.55 -1.56", "Mg 1.56 0.55 -1.55", "O 1.66 -1.66 -1.66", "O -0.72 0.72 -1.64", "O -0.72 -1.64 0.72", "O 1.64 0.72 0.72", "O -2.67 0.56 0.56", "O -0.56 2.67 0.56", "O -0.56 0.56 2.67", "Mg -2.72 0.59 -1.57", "Mg -0.59 2.72 -1.57", "Mg -2.72 -1.57 0.59", "Mg 1.57 2.72 0.59", "Mg -0.59 -1.57 2.72", "Mg 1.57 0.59 2.72", "Mg -0.56 2.68 2.68", "Mg -2.69 2.68 0.56"]}, "Bader_charges_and_volumes_in_HSE06": "Sc +2.00 e and 8.0 Å³; H -0.67 e and 4.7 Å³", "elastic_dipole_eV": {"HSE06": [11.7, 11.7, 11.7, 0.0, 0.0, 0.0], "DD-r²SCAN": [12.7, 12.7, 12.7, 0.0, 0.0, 0.0], "r²SCAN": [11.7, 11.7, 11.7, 0.0, 0.0, 0.0]}, "relaxation_volume_Å3": {"HSE06": 11.3, "DD-r²SCAN": 11.3, "r²SCAN": 11.2}, "slopes_of_the_formation_energy": {"meV_per_%_of_biaxial_strain": {"(0 0 1), (0 1 0), (1 0 0)": {"HSE06": -160, "DD-r²SCAN": -178, "r²SCAN": -162}}, "meV_per_%_of_strain_under_uniaxial_stress": {"[1 1 0], [1 0 1], [0 1 -1]": {"HSE06": -76, "DD-r²SCAN": -83, "r²SCAN": -77}, "[1 -1 0], [1 0 -1], [0 1 1]": {"HSE06": -77, "DD-r²SCAN": -84, "r²SCAN": -77}}}}], "levels": [{"transition": "(+2/0)", "above_the_valence_band_eV": {"HSE06": 4.01, "DD-r²SCAN": 5.16, "r²SCAN": 3.15}, "growth_of_its_distance_from_the_valence_band_meV_per_GPa": {"HSE06": 1, "DD-r²SCAN": 2, "r²SCAN": 0}, "growth_of_its_distance_from_the_conduction_band_meV_per_GPa": {"HSE06": 63, "DD-r²SCAN": 63, "r²SCAN": 61}}], "agreement_of_the_methods": "Each of the defect's volumes and slopes has 3 methods. Of the 10 that aren't close to zero, they agree on every sign, and their range is a median 8% of the largest size.", "series_in_HSE06": {"hydrostatic_pressure": {"volume_change_%": [-1.5, 0.0, 1.5], "pressure_GPa": [2.59, 0.0, -2.42], "band_gap_eV": [6.718, 6.554, 6.395], "charge_+2": {"change_in_formation_energy_meV": [170, 0, -165], "the_same_at_the_conduction_band_meV": [497, 0, -484], "mean_distance_from_H_to_its_1_nearest_O_Å": [0.965, 0.965, 0.965], "mean_distance_from_Sc_to_its_6_nearest_O_Å": [2.084, 2.092, 2.099]}, "charge_0": {"change_in_formation_energy_meV": [179, 0, -173], "mean_distance_from_Sc_to_its_1_nearest_H_Å": [1.711, 1.722, 1.734], "mean_distance_from_H_to_its_1_nearest_Sc_Å": [1.711, 1.722, 1.734]}, "(+2/0)_above_the_valence_band_eV": [4.018, 4.014, 4.01]}, "biaxial_strain_on_(0 0 1)_unless_another_is_named": {"strain_%": [-2.0, -1.0, 0.0, 1.0, 2.0], "stress_GPa": [-7.76, -3.63, 0.0, 3.2, 6.02], "volume_change_per_unit_strain": 1.36, "band_gap_eV": [6.792, 6.671, 6.554, 6.392, 6.232], "rise_of_the_valence_top_beyond_its_mean_slope_meV": [51, 29, 0, 15, 28], "charge_+2": {"change_in_formation_energy_meV": [409, 210, 0, -125, -254], "the_same_at_the_conduction_band_meV": [884, 443, 0, -449, -899], "mean_distance_from_H_to_its_1_nearest_O_Å": [0.964, 0.965, 0.965, 0.965, 0.965], "mean_distance_from_Sc_to_its_6_nearest_O_Å": [2.077, 2.084, 2.092, 2.099, 2.106]}, "charge_0": {"change_in_formation_energy_meV": [298, 154, 0, -164, -337], "mean_distance_from_Sc_to_its_1_nearest_H_Å": [1.712, 1.715, 1.722, 1.734, 1.75], "mean_distance_from_H_to_its_1_nearest_Sc_Å": [1.712, 1.715, 1.722, 1.734, 1.75]}, "(+2/0)_above_the_valence_band_eV": [3.958, 3.986, 4.014, 3.994, 3.973]}, "uniaxial_stress_along_[1 1 0]_unless_another_is_named": {"strain_%": [-1.0, 0.0, 1.0], "stress_GPa": [-3.36, 0.0, 3.15], "volume_change_per_unit_strain": 0.65, "band_gap_eV": [6.59, 6.554, 6.438], "rise_of_the_valence_top_beyond_its_mean_slope_meV": [33, 0, 45], "charge_+2": {"direction": ["[1 -1 0]", null, "[1 1 0]"], "change_in_formation_energy_meV": [120, 0, -5], "the_same_at_the_conduction_band_meV": [191, 0, -238], "mean_distance_from_H_to_its_1_nearest_O_Å": [0.965, 0.965, 0.965], "mean_distance_from_Sc_to_its_6_nearest_O_Å": [2.088, 2.092, 2.095]}, "charge_0": {"direction": ["[1 1 0]", null, "[1 -1 0]"], "change_in_formation_energy_meV": [74, 0, -79], "mean_distance_from_Sc_to_its_1_nearest_H_Å": [1.722, 1.722, 1.731], "mean_distance_from_H_to_its_1_nearest_Sc_Å": [1.722, 1.722, 1.731]}, "(+2/0)_above_the_valence_band_eV": [3.991, 4.014, 3.977]}}, "run_times": ["HSE06 relaxation and search for lower states of the perfect supercell, in the DFT code (160 atoms): 27 s on one H100.", "HSE06 relaxation and search for lower states, in the DFT code, 2 runs (161 atoms): 25 to 28 s each on one H100.", "HSE06 relaxations and searches for lower states under strain of the perfect supercell, in the DFT code (160 atoms): 40 s on one H100.", "HSE06 relaxations and searches for lower states under strain of the perfect supercell, in the DFT code, 3 runs (160 atoms): 38 to 82 s each on one H200.", "HSE06 relaxations and searches for lower states under strain, in the DFT code, 2 runs (161 atoms): 185 to 188 s each on one H100.", "DD-r²SCAN relaxation and search for lower states of the perfect supercell, in the DFT code (160 atoms): 33 s on one H200.", "DD-r²SCAN relaxation and search for lower states, in the DFT code, 2 runs (161 atoms): 42 to 43 s each on one H100.", "r²SCAN relaxation and search for lower states of the perfect supercell, in the DFT code (160 atoms): 104 s on 8 vCPUs (AMD EPYC).", "r²SCAN relaxation and search for lower states, in the DFT code, 2 runs (161 atoms): 174 to 197 s each on 8 vCPUs (AMD EPYC 9755, Intel Xeon 6975P-C)."]}